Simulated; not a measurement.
{"formula": "Ca2NbO3N", "space_group": "Cmc2_1", "property": "effective masses", "method": {"name": "r²SCAN without spin–orbit coupling or phonons, as the bare bands' conductivity masses, averaged over each edge's carriers at 300 K", "program": "The DFT code and BoltzTraP2 26.3.1", "known_error": "We have no test on bands as narrow as its holes', whose masses depend strongly on the functional, and whose real carriers often hop as small polarons, while in our tests the electrons' masses of 12 semiconductors were 8% off HSE06's."}, "notes": ["A carrier's mass is the harmonic mean over directions.", "The distance to the next band is the least at one k-point, among the states within 0.1 eV of the edge.", "Coordinates of k are in the reciprocal axes of the conventional cell.", "The remaining notes are on the crystal's structure and ground state.", "In a wide-gap oxide of Ti, V, Nb, Ta, Mo or W, the gap in r²SCAN is typically 0 to 15% below the measured edge of absorption, by our tests."], "values": {"electron_mass_mₑ": 0.89, "electron_masses_by_direction_mₑ": {"along c": 0.42, "along b": 1.2, "along a": 5.4}, "electron_density_of_states_mass_mₑ": 2.1, "effective_density_of_conduction_states_at_300_K_per_cm3": 7.4e+19, "conduction_bottom_at": "near k = (0, 0.65, 0)", "distance_to_the_next_conduction_band_eV": 0.04, "hole_mass_mₑ": 5.5, "hole_masses_by_direction_mₑ": {"along c": 3.2, "along b": 5.8, "along a": 17}, "hole_density_of_states_mass_mₑ": 7.8, "effective_density_of_valence_states_at_300_K_per_cm3": 5.5e+20, "valence_top_at": "zone-boundary point k = (1, 0, 0)", "distance_to_the_next_valence_band_eV": 0.0}, "structure": {"cell": {"a": 11.104, "b": 6.1, "c": 5.836}, "sites": [["Ca", "8b", 0.148, 0.155, 0], ["Nb", "4a", 0, 0.3088, 0.4592], ["O", "4a", 0, 0.08, 0.7026], ["O", "8b", 0.1695, 0.2167, 0.398], ["N", "4a", 0, 0.4299, 0.1207]], "relaxed_in": "r²SCAN", "starting_structure": "a guess, made by putting other elements into another crystal's structure, and relaxing or resizing it with learned potentials"}, "ground_state": {"method": "r²SCAN", "program": "dft", "energy_above_hull_meV_per_atom": 2, "magnetic_order": "none"}, "run_times": {"this_property": ["r²SCAN single point with band energies, 2 runs (14 atoms, 48 k-points): 11 s (bands at 1 k-point) and 28 s (bands at 58 k-points) on 4 vCPUs (AMD EPYC).", "r²SCAN single point with band energies, 5 runs (14 atoms, 48 k-points): from 19 s (bands at 127 k-points) to 33 s (bands at 258 k-points) on 16 vCPUs (AMD EPYC), summing to 2.2 min.", "BoltzTraP2, band interpolation and Boltzmann transport (14 atoms, 7 bands, 687 irreducible k-points): 24 s on 4 vCPUs (Intel Xeon).", "Together these used 40 vCPU-minutes."]}}